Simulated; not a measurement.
{"formula": "SrTiH5", "space_group": "Pnma", "property": "effective masses", "method": {"name": "r²SCAN without spin–orbit coupling or phonons, as the bare bands' conductivity masses, averaged over each edge's carriers at 300 K", "program": "The DFT code and BoltzTraP2 26.3.1"}, "notes": ["A carrier's mass is the harmonic mean over directions.", "The distance to the next band is the least at one k-point, among the states within 0.1 eV of the edge.", "The masses are averaged over magnetic domains.", "The moments are held in their order, which a real crystal may have lost at 300 K. Another order, even of nearly the same energy, can halve or double a heavy mass.", "The remaining notes are on the crystal's structure and ground state.", "A non-collinear magnetic order, of which none was calculated, may be lower.", "r²SCAN can choose the wrong magnetic order, or give one to a crystal that really has none."], "caution": "Some of these results are doubtful; see the notes after them.", "structure": {"cell": {"a": 4.692, "b": 5.191, "c": 12.241}, "sites": [["Sr", "4c", 0.2378, 0.25, 0.0989], ["Ti", "4c", 0.2377, 0.25, 0.8025], ["H", "4c", 0.3403, 0.25, 0.651], ["H", "8d", 0.0059, 0.5023, 0.7406], ["H", "8d", 0.249, 0.0171, 0.9198]], "relaxed_in": "r²SCAN", "starting_structure": "a guess, made by putting other elements into another crystal's structure, and relaxing or resizing it with learned potentials"}, "values": {"electron_mass_mₑ": 6.5, "electron_masses_by_direction_mₑ": {"along a": 2.9, "along b": 17, "along c": 20}, "electron_density_of_states_mass_mₑ": 10, "effective_density_of_conduction_states_at_300_K_per_cm3": 8.3e+20, "distance_to_the_next_conduction_band_of_its_spin_eV": 0.0, "hole_mass_mₑ": 2.5, "hole_masses_by_direction_mₑ": {"along a": 1.2, "along b": 3.1, "along c": 32}, "hole_density_of_states_mass_mₑ": 5.4, "effective_density_of_valence_states_at_300_K_per_cm3": 3.1e+20, "distance_to_the_next_valence_band_of_its_spin_eV": 0.0}, "ground_state": {"method": "r²SCAN", "program": "dft", "energy_above_hull_meV_per_atom": 0, "magnetic_order": "antiferromagnetic"}, "notes_on_the_results": {"notes": ["The gap of these bands, 0.67 eV, is well under HSE06's, 1.84, but HSE06 can overstate the gaps of such compounds, so either may be the nearer.", "The magnetic cell is twice as large as the crystal's primitive cell. That folds the bands, so the next band can be the same one, brought from another wavevector.", "The remaining notes are on the crystal's structure and ground state.", "Without a U, the gap in r²SCAN of a compound with moments on an open d shell can be several times too narrow."], "on_the_method": {"known_error": "We have no test on magnets or on bands as narrow as its electrons', whose masses depend strongly on the functional, and whose real carriers often hop as small polarons."}}, "run_times": {"this_property": ["r²SCAN single point with band energies, 6 runs (56 atoms, 72 k-points, spin-polarised): from 15 s (bands at 2 k-points) to 10 min (bands at 320 k-points) on 16 vCPUs, summing to 24 min.", "BoltzTraP2, band interpolation and Boltzmann transport (56 atoms, 18 bands, 564 irreducible k-points): 7 s on 4 vCPUs (AMD EPYC).", "Together these used 6.3 vCPU-hours."]}}